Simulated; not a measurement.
{"formula": "ZrSnCl6", "space_group": "P-31c", "property": "effective masses", "method": {"name": "r²SCAN+rVV10 without spin–orbit coupling or phonons, as the bare bands' conductivity masses, averaged over each edge's carriers at 300 K", "program": "The DFT code and BoltzTraP2 26.3.1"}, "notes": ["A carrier's mass is the harmonic mean over directions.", "The distance to the next band is the least at one k-point, among the states within 0.1 eV of the edge.", "Spin–orbit coupling on its heavy atoms can change the masses markedly.", "Coordinates of k are in the reciprocal axes of the conventional cell.", "The remaining notes are on the crystal's structure and ground state.", "The gap of a halide in r²SCAN+rVV10 is typically 25 to 35% too narrow, by our tests."], "caution": "Some of these results are doubtful; see the notes after them.", "values": {"electron_mass_mₑ": 15, "electron_masses_by_direction_mₑ": {"in the ab plane": 11, "along c": 35}, "electron_density_of_states_mass_mₑ": 25, "effective_density_of_conduction_states_at_300_K_per_cm3": 3.2e+21, "conduction_bottom_at": "near k = (0.17, 0.17, 0.33)", "distance_to_the_next_conduction_band_eV": 0.0, "hole_mass_mₑ": 3.6, "hole_masses_by_direction_mₑ": {"in the ab plane": 4.0, "along c": 3.0}, "hole_density_of_states_mass_mₑ": 7.2, "effective_density_of_valence_states_at_300_K_per_cm3": 4.9e+20, "valence_top_at": "near k = (0.67, −0.33, 0.37)", "distance_to_the_next_valence_band_eV": 0.0}, "structure": {"cell": {"a": 6.874, "c": 11.442}, "sites": [["Zr", "2c", "1/3", "2/3", 0.25], ["Sn", "2a", 0, 0, 0.25], ["Cl", "12i", 0.0396, 0.3695, 0.1256]], "relaxed_in": "r²SCAN+rVV10", "starting_structure": "a guess, made by putting other elements into another crystal's structure, and relaxing or resizing it with learned potentials"}, "ground_state": {"method": "r²SCAN+rVV10", "program": "dft", "energy_above_hull_meV_per_atom": 9, "magnetic_order": "none"}, "notes_on_the_results": {"notes": ["The remaining notes are on the crystal's structure and ground state.", "Learned potentials relaxed some other structures of this formula and put them higher, and DFT didn't calculate them, so one may still be lower."], "on_the_method": {"known_error": "We have no test on bands as narrow as its electrons' and holes', whose masses depend strongly on the functional, and whose real carriers often hop as small polarons."}}, "run_times": {"this_property": ["r²SCAN+rVV10 single point with band energies, 5 runs (16 atoms, 32 k-points): from 8 s (bands at 24 k-points) to 43 s (bands at 320 k-points) on 16 vCPUs, summing to 1.7 min.", "r²SCAN+rVV10 single point with band energies (16 atoms, 32 k-points, bands at 2 k-points): 12 s on 4 vCPUs (Intel Xeon).", "BoltzTraP2, band interpolation and Boltzmann transport (16 atoms, 8 bands, 267 irreducible k-points): 4 s on 4 vCPUs (AMD EPYC).", "Together these used 29 vCPU-minutes."]}}